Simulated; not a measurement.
{"title": "A surface atom desorbs with its end groups (the surface: bare InAs(110); the earlier steps: 3 × HBr on one In; what leaves with it: Br₃; the atom: In)", "sort": "a surface atom desorbs with its end groups", "series": [{"series": "A surface atom desorbs with its end groups (the earlier steps: 3 × HBr on one cation; what leaves with it: Br₃)", "what_changes": "the surface and its site", "here": "bare InAs(110); In"}, {"series": "A surface atom desorbs with its end groups (the surface: bare InAs(110); the earlier steps: 3 × HX on one In; what leaves with it: X₃; the atom: In)", "what_changes": "the halogen X", "here": "Br"}], "method": "The structures were to be converged with r²SCAN+rVV10 on a slab, in the DFT code, after any search for them with a learned potential.", "no_result": "The step wasn't searched, since the product of the earlier step *InBr₂ + *As + HBr(g) → *InBr₂–Br + *As–H rearranged as it relaxed. ", "run_times": ["search for the lowest product with the learned potential PET-MAD and D3(BJ), 5 runs (62 to 66 atoms): 100 to 182 s each on 16 vCPUs (AMD EPYC, Intel Xeon).", "r²SCAN+rVV10 relaxation, with the learned potential PET-MAD choosing the steps, 9 runs (60 to 66 atoms): 56 to 300 s each on 16 vCPUs (AMD EPYC, Intel Xeon, Intel Xeon 6975P-C).", "r²SCAN+rVV10 single point, with a search for lower electronic states, 9 runs (60 to 66 atoms): 107 to 313 s each on 16 vCPUs (AMD EPYC, Intel Xeon, Intel Xeon 6975P-C).", "r²SCAN+rVV10 relaxation of a molecule in the DFT code, with the learned potential PET-MAD choosing the steps (2 atoms): 11 s on 8 vCPUs (AMD EPYC).", "r²SCAN+rVV10 single point of a molecule in the DFT code, with a search for lower electronic states (2 atoms): 13 s on 8 vCPUs (AMD EPYC)."]}